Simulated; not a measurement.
{"series": "Ordered monolayers: R–PO(OH)₂ → RPO₃* + H₂; bare Ir(111); 5.24 molecules per nm²", "what_changes": "the tail", "about": "These values are gathered from the members' own records, and the series may have further members that aren't given here. A pair of members is compared in the methods that have both. The methods disagree on it if two put it in opposite orders, each by more than any stated margin, and it's otherwise too close to tell if one is within that margin. Signs are counted likewise. A percentage is null where the mean size is within the margin. Agreement between methods doesn't show that they're right.", "quantities": [{"quantity": "the energy of the equation, per molecule, in eV"}, {"quantity": "the change of work function, in eV", "methods_and_checks": ["Plane-wave PAW DFT in VASP 6.6.1, at 0 K with no vibrations. rev-vdW-DF2 relaxed the structures, and r²SCAN+rVV10, optB88-vdW and BEEF-vdW are single points on those. These calculations missed our marks against measured monolayers, as their changes of work function are off by 69 to 87%, mostly too negative, and their energies are unchecked. A second, harder search of 55 random layers found a packing over 0.1 eV lower for 3 of them, by up to 0.3 eV (16%). It moved their changes of work function, which depend strongly on the packing, by about 0.14 eV (12%) on average, and by up to 1.6 eV."], "members": [{"member": "R = phenyl", "rev-vdW-DF2": -2.2, "r²SCAN+rVV10": -2.09, "optB88-vdW": -2.13, "BEEF-vdW": -1.98}, {"member": "R = octyl", "rev-vdW-DF2": -2.08, "r²SCAN+rVV10": -1.94, "optB88-vdW": -1.99, "BEEF-vdW": -1.83}, {"member": "R = dodecyl", "rev-vdW-DF2": -2.07, "r²SCAN+rVV10": -1.94, "optB88-vdW": -1.99, "BEEF-vdW": -1.83}, {"member": "R = octadecyl", "rev-vdW-DF2": -2.06, "r²SCAN+rVV10": -1.93, "optB88-vdW": -1.97, "BEEF-vdW": -1.82}], "agreement": {"margin": 0.3, "all methods": {"on_each_member's_sign": {"agree": 4, "disagree": 0}, "on_each_pair's_order": {"agree": 0, "disagree": 0, "too_close_to_tell": 6}}, "r²SCAN+rVV10 against rev-vdW-DF2": {"on_each_member's_sign": {"agree": 4, "disagree": 0}, "on_each_pair's_order": {"agree": 0, "disagree": 0, "too_close_to_tell": 6}, "mean_difference": 0.128, "mean_absolute_difference_as_percent_of_the_mean_size": 6.1, "mean_absolute_difference_in_changes_between_members_as_percent_of_their_mean_size": null}, "optB88-vdW against rev-vdW-DF2": {"on_each_member's_sign": {"agree": 4, "disagree": 0}, "on_each_pair's_order": {"agree": 0, "disagree": 0, "too_close_to_tell": 6}, "mean_difference": 0.0825, "mean_absolute_difference_as_percent_of_the_mean_size": 3.9, "mean_absolute_difference_in_changes_between_members_as_percent_of_their_mean_size": null}, "BEEF-vdW against rev-vdW-DF2": {"on_each_member's_sign": {"agree": 4, "disagree": 0}, "on_each_pair's_order": {"agree": 0, "disagree": 0, "too_close_to_tell": 6}, "mean_difference": 0.237, "mean_absolute_difference_as_percent_of_the_mean_size": 11.3, "mean_absolute_difference_in_changes_between_members_as_percent_of_their_mean_size": null}}}]}